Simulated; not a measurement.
{"reaction": "SiF4 + HI → SiF3I + HF", "what": "Protolysis in the gas: the I of HI takes the place of F on Si, and that leaves with its H.", "about": "One reaction of two uncharged molecules in the gas. The first is a precursor for atomic layer or chemical vapour deposition, a fragment of one or the product of its earlier exchanges, and the other a co-reactant, etchant, by-product or radical that it may meet. Such reactions run where doses overlap, and are only analogues of those on a surface. The reaction was listed by rule, so the same pair may react faster in another way, and its molecules may never have been made. Each is taken as a monomer, though some, such as BH3 and many of Al's, dimerise. Formulas show which atoms are joined, and no multiple bonds.", "method": {"program": "PySCF 2.15.1, in Gaussian basis sets with density fitting. Elements beyond Kr have scalar-relativistic core potentials, and lighter ones no relativity.", "search": "The learned potential OrbMol-v2 searched each molecule's shapes, conformers and spins. It sought the path from random guesses with the bonds half made, and by drawing the free molecules together, and followed each saddle down on both sides. Isomers of one complex are taken to interconvert freely.", "structures": "The lowest few forms of each molecule and the lowest path's saddles were relaxed in ωB97X-D3(BJ), in def2-TZVP with def2-SVP on C and H. So were that path's intermediates, and the reactants' complex and the deepest one where the potential binds them by over 34 kJ/mol, in one whole spin. That functional also gave the harmonic vibrations (by finite differences), the dipoles, the Mayer bond orders and the Hirshfeld charges, whose free atoms are spherical, spin-restricted Hartree–Fock ones.", "energies": "Single points on those structures in def2-TZVPD, with no counterpoise correction. ωB97M-V is the main method, and each molecule has the spin that is lowest in it. Open shells are unrestricted, and so is a singlet saddle, pair's complex or molecule with a partly filled d shell, where ωB97X-D3(BJ) finds that lower. Those states were tested for stability only in that functional, from which the others start. The d⁰ molecules of Cr, Ru and Os were tested too, unless a doubt says otherwise, but are taken as open shells only where all four functionals prefer that by 8 kJ/mol or more, since exact exchange favours it. Other singlet molecules are restricted and untested. r²SCAN has no exact exchange, and usually puts barriers too low. Spin–orbit coupling is left out, but for the levels of free O, OH and halogen atoms, which are from separate first-order PBE0 runs in our DFT code.", "CCSD(T)": "On restricted Hartree–Fock orbitals with a frozen core, in def2-TZVPP, plus MP2's change on going to def2-QZVPP. It isn't extrapolated to a complete basis. Transition metals' outer s and p shells, and the d shells of Ga to Br and In to I, are correlated in these valence bases with no counterpoise correction, which overbinds their saddles and complexes (by up to 26 kJ/mol, or 39%, in a few tests in MP2).", "thermal_terms": "Ideal gases at 1 bar, of rigid rotors with unscaled harmonic vibrations, each in one conformer. The entropy of modes under about 100 cm⁻¹ is damped by Grimme's formula. All the methods share these terms.", "rates": "Transition-state theory from the free reactants over each saddle, with Eckart's tunnelling. That is in series with their meeting, as hard spheres 5 Å across, and with the products' parting, by detailed balance with such a meeting (or for a single product, with its falling apart at kT/h). They're forward rates, in the limit of high pressure, with any complex in a steady state. An error of 10 kJ/mol changes one eightfold at 300 °C. The shared entropies' error can be tenfold too, and isn't in the spread."}, "known_errors": ["Against measurements on small molecules, ωB97M-V missed three of our five marks. Its reaction enthalpies are off by 7 kJ/mol on average (8%) in 27 cases with no transition metal, which passed, and by 20 (24%) in 14 with one, which missed. Its 16 rates of abstraction are off threefold on average, which passed. Its 12 other rates are off twentyfold, and their changes between like cases by 106%, which missed. The worst are its only two of transition metals: Ti(NMe2)4 with NH3 is ten million times too slow, for no known reason, and Fe(CO)4 with H2, which changes spin, 20,000 times too fast. Its 20 activation energies are off by 7 kJ/mol (42%), which missed. In that order CCSD(T), which lacks that Ti case, is off by 6%, 16%, elevenfold, eightfold and 21%. Four more cases have no calculated rate. Nearly all the rates are of silanes and germanes, and none is of Mo, W, Ru, Rh or Ir, nor of an exchange between centres, a silylation, an addition to an oxo or a transfer of O.", "In 47 random cases with a rate, most of them small, a separate search from other random starts gave one over ten times higher in 1 (2%), by 300,000 times, and over ten times lower in 2.", "DFT refines only the potential's lowest saddle for a stage, unless that fails. "], "molecules": {"SiF4": {"spin": "singlet", "reacting_bonds": ["Si–F 1.57 Å, order 1.20"], "charges_e": ["Si +0.69"], "dipole_D": 0.0, "symmetry_number": 12}, "HI": {"spin": "singlet", "reacting_bonds": ["H–I 1.61 Å, order 0.99"], "dipole_D": 0.51, "symmetry_number": 1}, "SiF3I": {"spin": "singlet", "reacting_bonds": ["Si–I 2.37 Å, order 1.26"], "charges_e": ["Si +0.53"], "dipole_D": 1.22, "symmetry_number": 3}, "HF": {"spin": "singlet", "reacting_bonds": ["H–F 0.93 Å, order 0.97"], "dipole_D": 1.9, "symmetry_number": 1}}, "reaction_enthalpy_at_298_K_kJ_mol": {"ωB97M-V": 81.3, "PW6B95-D3(BJ)": 79.3, "PBE0-D3(BJ)": 71.9, "r²SCAN-D4": 83.6, "CCSD(T)": 86.1, "range": "14.2 kJ/mol, 18% of their mean size", "signs": "agree"}, "of_which_zero_point_kJ_mol": 4.5, "reaction_entropy_at_298_K_J_mol_K": 11.5, "ωB97M-V_reaction_free_energy_at_1_bar_kJ_mol": {"100 °C": 77.0, "200 °C": 75.8, "300 °C": 74.4, "400 °C": 73.0}, "paths": [{"whole_spin": "singlet", "tries": 192, "path": "The lowest found. A lower one may exist.", "stages": [{"saddle_between": "the reactants' complex and the products' complex, by descents in DFT", "imaginary_mode_cm-1": "483i", "enthalpy_over_the_free_reactants_at_298_K_kJ_mol": {"ωB97M-V": 174.7, "PW6B95-D3(BJ)": 171.8, "PBE0-D3(BJ)": 161.8, "r²SCAN-D4": 159.9, "CCSD(T)": 191.3, "range": "31.4 kJ/mol, 18% of their mean size", "signs": "agree"}, "of_which_zero_point_kJ_mol": 1.6, "entropy_at_298_K_J_mol_K": -122.6, "parting": ["Si–F 1.82 Å, order 0.67", "H–I 1.92 Å, order 0.47"], "forming": ["Si–I 2.71 Å, order 0.73", "H–F 1.11 Å, order 0.50"], "charge_on_the_first_reactants_atoms_e": -0.07, "structure_Å": "F 0.00 0.00 0.00; Si -1.65 -0.60 0.44; F -3.11 -0.03 0.68; F -1.81 -0.97 -1.10; F -1.36 -1.96 1.18; I -0.87 0.95 2.52; H 0.17 0.55 0.95"}]}], "rates": {"°C": [100, 200, 300, 400], "log10_rate_constant_cm3_per_molecule_and_s": {"ωB97M-V": [-37.2, -32.0, -28.5, -26.0], "PW6B95-D3(BJ)": [-36.8, -31.6, -28.2, -25.8], "PBE0-D3(BJ)": [-35.4, -30.5, -27.3, -25.0], "r²SCAN-D4": [-35.2, -30.3, -27.1, -24.9], "CCSD(T)": [-39.6, -33.8, -30.0, -27.3], "range": [4.4, 3.5, 2.9, 2.4]}, "ωB97M-V_log10_chance_per_collision": [-27.7, -22.5, -19.0, -16.6], "ωB97M-V_limited_at_300_°C_by": "a saddle", "ωB97M-V_tunnelling_factor_at_the_highest_saddle": [1.2, 1.1, 1.1, 1.0]}, "run_times": ["search over shapes, conformers and spins, with the learned potential OrbMol-v2, 4 runs (2 to 5 atoms): 7 to 19 s each on 4 vCPUs (AMD EPYC, Intel Xeon).", "ωB97X-D3(BJ) relaxations and vibrations, and single points in four functionals, in PySCF, 2 runs (5 atoms): 58 to 82 s each on 8 vCPUs (AMD EPYC).", "ωB97X-D3(BJ) relaxations and vibrations, and single points in four functionals, in PySCF, 2 runs (2 atoms): 10 to 11 s each on 4 vCPUs (AMD EPYC).", "search for a reaction's path, with the learned potential OrbMol-v2, 2 runs (7 atoms): 125 to 136 s each on 16 vCPUs (AMD EPYC).", "ωB97X-D3(BJ) saddle search and vibrations, and single points in four functionals, in PySCF (7 atoms): 508 s on 8 vCPUs (AMD EPYC).", "CCSD(T) in a triple-zeta basis, and MP2 in that and a quadruple-zeta one, in PySCF, 3 runs (5 to 7 atoms): 86 to 659 s each on 8 vCPUs (AMD EPYC).", "CCSD(T) in a triple-zeta basis, and MP2 in that and a quadruple-zeta one, in PySCF, 2 runs (2 atoms): 4 to 5 s each on 4 vCPUs (AMD EPYC)."]}